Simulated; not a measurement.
{"series": "The ideal strength of fcc Rh in tension along [1 1 1], by pressure", "what_changes": "the hydrostatic pressure", "about": "These values are gathered from the members' own records, and the series may have further members that aren't given here. A pair of members is compared in the methods that have both. The methods disagree on it if two put it in opposite orders, each by more than any stated margin, and it's otherwise too close to tell if one is within that margin. Signs are counted likewise. A percentage is null where the mean size is within the margin. Agreement between methods doesn't show that they're right.", "quantities": [{"quantity": "the peak stress, in GPa", "methods_and_checks": [{"for": ["-2 GPa", "4 GPa", "8 GPa"], "about": "The ideal strength is the first peak of the true stress against the engineering strain, along a path that keeps the cell's periodicity and the symmetry that the load leaves. It is an upper bound for a crystal with no defects, and real ones usually fail far below it. Each functional followed its own path in VASP 6.6.1 (a patched build). Values of this sort haven't been checked against measurements."}, {"for": ["0 GPa"], "about": "The ideal strength is the first peak of the true stress against the engineering strain, along a path that keeps the cell's periodicity and the symmetry that the load leaves. It is an upper bound for a crystal with no defects, and real ones usually fail far below it. Each functional followed its own path in VASP 6.6.1 (a patched build). On the cases calculated so far, the main method missed its check against published measurements, most of them taken from abstracts or at second hand: the limit in tension should be at least the strength of the best whiskers, nanowires and sheets, and was 2.4 times that at the median of 31 axes. But it was over 10% below in 5, mostly fcc metals along [1 1 0], whose measurements are themselves doubtful. Over all, the order was right in 84% of the pairs whose measurements differ by over 30%."}], "members": [{"member": "-2 GPa", "note": "In r²SCAN the path becomes unstable at about 8.9% strain and 28.7 GPa, which is 76% of its highest stress, by a soft phonon at q = (0, 0.5, -0.5). Beyond that the crystal would leave this path. It may fail there, or turn into a less symmetric form that carries more, which wasn't followed. At the highest stress, r²SCAN has a state with moments of up to 0.77 μB that is 14.1 meV an atom lower. On the same structure its stress is about 33.5 GPa, against 38.0 without spin.", "r2SCAN": 38.0, "PBEsol": 41.3, "RPBE": 32.6}, {"member": "0 GPa", "note": "In r²SCAN the path becomes unstable at about 9.0% strain and 30.0 GPa, which is 76% of its highest stress, by a soft phonon at q = (0, 0.5, -0.5). Beyond that the crystal would leave this path. It may fail there, or turn into a less symmetric form that carries more, which wasn't followed. At the highest stress, r²SCAN has a state with moments of up to 0.73 μB that is 12.2 meV an atom lower. On the same structure its stress is about 35.4 GPa, against 39.7 without spin.", "r2SCAN": 39.7, "PBEsol": 43.0, "RPBE": 34.4}, {"member": "4 GPa", "note": "In r²SCAN the path becomes unstable at about 9.2% strain and 32.6 GPa, which is 75% of its highest stress, by a soft phonon at q = (0, 0.5, -0.5). Beyond that the crystal would leave this path. It may fail there, or turn into a less symmetric form that carries more, which wasn't followed. At the highest stress, r²SCAN has a state with moments of up to 0.76 μB that is 17.6 meV an atom lower. On the same structure its stress is about 38.7 GPa, against 43.2 without spin.", "r2SCAN": 43.2, "PBEsol": 46.5, "RPBE": 38.0}, {"member": "8 GPa", "note": "In r²SCAN the path becomes unstable at about 9.4% strain and 35.1 GPa, which is 75% of its highest stress, by a soft phonon at q = (0, 0.5, -0.5). Beyond that the crystal would leave this path. It may fail there, or turn into a less symmetric form that carries more, which wasn't followed. At the highest stress, r²SCAN has a state with moments of up to 0.72 μB that is 14.3 meV an atom lower. On the same structure its stress is about 42.4 GPa, against 46.8 without spin.", "r2SCAN": 46.8, "PBEsol": 50.1, "RPBE": 41.6}], "agreement": {"margin": 0.2, "all methods": {"on_each_member's_sign": {"agree": 4, "disagree": 0}, "on_each_pair's_order": {"agree": 6, "disagree": 0}}, "PBEsol against r2SCAN": {"on_each_member's_sign": {"agree": 4, "disagree": 0}, "on_each_pair's_order": {"agree": 6, "disagree": 0}, "mean_difference": 3.3, "mean_absolute_difference_as_percent_of_the_mean_size": 7.9, "mean_absolute_difference_in_changes_between_members_as_percent_of_their_mean_size": 0.0}, "RPBE against r2SCAN": {"on_each_member's_sign": {"agree": 4, "disagree": 0}, "on_each_pair's_order": {"agree": 6, "disagree": 0}, "mean_difference": -5.28, "mean_absolute_difference_as_percent_of_the_mean_size": 12.6, "mean_absolute_difference_in_changes_between_members_as_percent_of_their_mean_size": 2.3}}}, {"quantity": "the strain at the peak, in per cent", "methods_and_checks": [{"for": ["-2 GPa", "4 GPa", "8 GPa"], "about": "The ideal strength is the first peak of the true stress against the engineering strain, along a path that keeps the cell's periodicity and the symmetry that the load leaves. It is an upper bound for a crystal with no defects, and real ones usually fail far below it. Each functional followed its own path in VASP 6.6.1 (a patched build). Values of this sort haven't been checked against measurements."}, {"for": ["0 GPa"], "about": "The ideal strength is the first peak of the true stress against the engineering strain, along a path that keeps the cell's periodicity and the symmetry that the load leaves. It is an upper bound for a crystal with no defects, and real ones usually fail far below it. Each functional followed its own path in VASP 6.6.1 (a patched build). On the cases calculated so far, the main method missed its check against published measurements, most of them taken from abstracts or at second hand: the limit in tension should be at least the strength of the best whiskers, nanowires and sheets, and was 2.4 times that at the median of 31 axes. But it was over 10% below in 5, mostly fcc metals along [1 1 0], whose measurements are themselves doubtful. Over all, the order was right in 84% of the pairs whose measurements differ by over 30%."}], "members": [{"member": "-2 GPa", "note": "In r²SCAN the path becomes unstable at about 8.9% strain and 28.7 GPa, which is 76% of its highest stress, by a soft phonon at q = (0, 0.5, -0.5). Beyond that the crystal would leave this path. It may fail there, or turn into a less symmetric form that carries more, which wasn't followed. At the highest stress, r²SCAN has a state with moments of up to 0.77 μB that is 14.1 meV an atom lower. On the same structure its stress is about 33.5 GPa, against 38.0 without spin.", "r2SCAN": 20.0, "PBEsol": 20.0, "RPBE": 20.0}, {"member": "0 GPa", "note": "In r²SCAN the path becomes unstable at about 9.0% strain and 30.0 GPa, which is 76% of its highest stress, by a soft phonon at q = (0, 0.5, -0.5). Beyond that the crystal would leave this path. It may fail there, or turn into a less symmetric form that carries more, which wasn't followed. At the highest stress, r²SCAN has a state with moments of up to 0.73 μB that is 12.2 meV an atom lower. On the same structure its stress is about 35.4 GPa, against 39.7 without spin.", "r2SCAN": 20.0, "PBEsol": 20.0, "RPBE": 20.0}, {"member": "4 GPa", "note": "In r²SCAN the path becomes unstable at about 9.2% strain and 32.6 GPa, which is 75% of its highest stress, by a soft phonon at q = (0, 0.5, -0.5). Beyond that the crystal would leave this path. It may fail there, or turn into a less symmetric form that carries more, which wasn't followed. At the highest stress, r²SCAN has a state with moments of up to 0.76 μB that is 17.6 meV an atom lower. On the same structure its stress is about 38.7 GPa, against 43.2 without spin.", "r2SCAN": 22.5, "PBEsol": 22.5, "RPBE": 22.5}, {"member": "8 GPa", "note": "In r²SCAN the path becomes unstable at about 9.4% strain and 35.1 GPa, which is 75% of its highest stress, by a soft phonon at q = (0, 0.5, -0.5). Beyond that the crystal would leave this path. It may fail there, or turn into a less symmetric form that carries more, which wasn't followed. At the highest stress, r²SCAN has a state with moments of up to 0.72 μB that is 14.3 meV an atom lower. On the same structure its stress is about 42.4 GPa, against 46.8 without spin.", "r2SCAN": 22.5, "PBEsol": 22.5, "RPBE": 22.5}], "agreement": {"margin": 2.0, "all methods": {"on_each_member's_sign": {"agree": 4, "disagree": 0}, "on_each_pair's_order": {"agree": 4, "disagree": 0, "too_close_to_tell": 2}}, "PBEsol against r2SCAN": {"on_each_member's_sign": {"agree": 4, "disagree": 0}, "on_each_pair's_order": {"agree": 4, "disagree": 0, "too_close_to_tell": 2}, "mean_difference": 0.0, "mean_absolute_difference_as_percent_of_the_mean_size": 0.0, "mean_absolute_difference_in_changes_between_members_as_percent_of_their_mean_size": null}, "RPBE against r2SCAN": {"on_each_member's_sign": {"agree": 4, "disagree": 0}, "on_each_pair's_order": {"agree": 4, "disagree": 0, "too_close_to_tell": 2}, "mean_difference": 0.0, "mean_absolute_difference_as_percent_of_the_mean_size": 0.0, "mean_absolute_difference_in_changes_between_members_as_percent_of_their_mean_size": null}}}]}